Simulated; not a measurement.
{"series": "Clusters of 2 atoms on θ-TaN(0001), with a full layer of NH in the places of the next N", "what_changes": "the metal", "about": "These values are gathered from the members' own records, and the series may have further members that aren't given here. A pair of members is compared in the methods that have both. The methods disagree on it if two put it in opposite orders, each by more than any stated margin, and it's otherwise too close to tell if one is within that margin. Signs are counted likewise. A percentage is null where the mean size is within the margin. Agreement between methods doesn't show that they're right.", "quantities": [{"quantity": "heaped less flat, for the whole cluster (positive if flat is lower), in eV", "methods_and_checks": ["Slab DFT in our DFT code, on the lowest flat and heaped clusters that a search with learned potentials and DFT found. Each semilocal method relaxed those, and any hybrid's or VASP's values are single points. A positive binding is a gain. One that breaks or much stretches a bond of the slab counts as reacted, and is used only where no other was found, or where most clusters react. A cluster is heaped if an atom sits on top of others, or stands over 1.2 Å above one and clearly further from the slab, so an upright one counts. Any other is called flat, and can be tilted, puckered or even three-dimensional. Either may be a saddle. This method missed our own marks against measurements. In r²SCAN+rVV10, dimers' binding on metals had a median error of 47% (0.09 eV; always guessing the measured median gives 34%), too strong in 6 of 14, with the right sign in 10 of 11 changes over 0.1 eV. Lone atoms' binding, nearly all on metals, had a median error of 26% (0.53 eV; always guessing the measured median gives 15%), too strong in 21 of 26, with the right sign in 48 of 62 changes over 0.1 eV. Whether the flat cluster of six is the lower gave the observed wetting in 50 of 59 pairs, and wrongly said 'wets' in 9 and 'does not wet' in 0, while guessing that metals alone are wetted gets 50. No nitride, silica or passivated face was among these. The search can miss a form's lowest cluster, and the slab, its mesh or a sheet's cell can be too small. A search of twice the effort from another seed, on 25 random pairs whose surface mostly stays intact, ended over 0.1 eV lower for 8 of 129 structures and as much higher for 1 (by at most 1.2 eV, or 11% of that one's binding against free atoms). It found 6 forms that the first hadn't, and missed 3. With a denser mesh (and a metal one layer thicker) or a wider sheet, the binding per atom of 12 clusters of four against free atoms moved by at most 0.09 eV (2%). Heaped less flat moved by at most 0.11 eV (10% of its mean size), but for one case whose new search missed the lowest heap, by 2.0 eV."], "members": [{"member": "Ag", "note": "In r²SCAN+rVV10 its lone adatom is another, from a wider search. Its own record lists doubts.", "PBEsol": -0.3, "r²SCAN+rVV10": -0.32, "RPBE": -0.03}, {"member": "Al", "note": "Its own record lists doubts.", "PBEsol": 1.3, "r²SCAN+rVV10": 1.51, "RPBE": 0.67}, {"member": "Au", "note": "In r²SCAN+rVV10 its lone adatom is another, from a wider search. Its own record lists doubts.", "PBEsol": -0.38, "r²SCAN+rVV10": -0.36, "RPBE": -0.1}, {"member": "Bi", "note": "Its own record lists doubts.", "PBEsol": 0.1, "r²SCAN+rVV10": 0.19, "RPBE": 0.02}, {"member": "Cu", "note": "Its own record lists doubts.", "PBEsol": 0.22, "RPBE": -0.68}, {"member": "In", "note": "Its own record lists doubts.", "PBEsol": 0.79, "r²SCAN+rVV10": 0.87, "RPBE": 0.3}, {"member": "Mg", "note": "Its own record lists doubts.", "PBEsol": 1.04, "r²SCAN+rVV10": 1.25, "RPBE": 0.47}, {"member": "Mn", "note": "A reacted structure lies 1.2 eV lower in PBEsol. Its own record lists doubts.", "PBEsol": 1.13, "r²SCAN+rVV10": 0.79}, {"member": "Mo", "note": "A reacted structure lies 2.9 eV lower in PBEsol. Its own record lists doubts.", "PBEsol": 0.3, "r²SCAN+rVV10": -0.06, "RPBE": -0.55}, {"member": "Nb", "note": "A reacted structure lies 3.9 eV lower in PBEsol. Its own record lists doubts.", "PBEsol": 2.59, "r²SCAN+rVV10": 2.19, "RPBE": 1.63}, {"member": "Pt", "note": "A reacted structure lies 1.5 eV lower in PBEsol. Its own record lists doubts.", "PBEsol": -0.75}, {"member": "Re", "note": "Its flat form's atoms differ in height by 0.9 Å, so that form isn't a level layer. A reacted structure lies 3.6 eV lower in PBEsol. Its own record lists doubts.", "PBEsol": -1.19, "r²SCAN+rVV10": -1.01, "RPBE": -1.5}, {"member": "Ru", "note": "Its flat form's atoms differ in height by 1.0 Å, so that form isn't a level layer. A reacted structure lies 2.5 eV lower in PBEsol. Its own record lists doubts.", "PBEsol": -0.46, "r²SCAN+rVV10": -0.33, "RPBE": -0.77}, {"member": "Sn", "note": "Its own record lists doubts.", "PBEsol": 0.66, "r²SCAN+rVV10": 0.5, "RPBE": 0.05}, {"member": "W", "note": "A reacted structure lies 4.9 eV lower in PBEsol. Its own record lists doubts.", "PBEsol": 0.88, "r²SCAN+rVV10": 0.53}]}, {"quantity": "binding per atom, against lone adatoms, in eV", "methods_and_checks": ["Slab DFT in our DFT code, on the lowest flat and heaped clusters that a search with learned potentials and DFT found. Each semilocal method relaxed those, and any hybrid's or VASP's values are single points. A positive binding is a gain. One that breaks or much stretches a bond of the slab counts as reacted, and is used only where no other was found, or where most clusters react. A cluster is heaped if an atom sits on top of others, or stands over 1.2 Å above one and clearly further from the slab, so an upright one counts. Any other is called flat, and can be tilted, puckered or even three-dimensional. Either may be a saddle. This method missed our own marks against measurements. In r²SCAN+rVV10, dimers' binding on metals had a median error of 47% (0.09 eV; always guessing the measured median gives 34%), too strong in 6 of 14, with the right sign in 10 of 11 changes over 0.1 eV. Lone atoms' binding, nearly all on metals, had a median error of 26% (0.53 eV; always guessing the measured median gives 15%), too strong in 21 of 26, with the right sign in 48 of 62 changes over 0.1 eV. Whether the flat cluster of six is the lower gave the observed wetting in 50 of 59 pairs, and wrongly said 'wets' in 9 and 'does not wet' in 0, while guessing that metals alone are wetted gets 50. No nitride, silica or passivated face was among these. The search can miss a form's lowest cluster, and the slab, its mesh or a sheet's cell can be too small. A search of twice the effort from another seed, on 25 random pairs whose surface mostly stays intact, ended over 0.1 eV lower for 8 of 129 structures and as much higher for 1 (by at most 1.2 eV, or 11% of that one's binding against free atoms). It found 6 forms that the first hadn't, and missed 3. With a denser mesh (and a metal one layer thicker) or a wider sheet, the binding per atom of 12 clusters of four against free atoms moved by at most 0.09 eV (2%). Heaped less flat moved by at most 0.11 eV (10% of its mean size), but for one case whose new search missed the lowest heap, by 2.0 eV."], "members": [{"member": "Ag", "note": "In r²SCAN+rVV10 its lone adatom is another, from a wider search. Its own record lists doubts.", "PBEsol": 0.81, "r²SCAN+rVV10": 0.74, "RPBE": 0.65}, {"member": "Al", "note": "Its own record lists doubts.", "PBEsol": -0.3, "r²SCAN+rVV10": -0.36, "RPBE": -0.33}, {"member": "Au", "note": "In r²SCAN+rVV10 its lone adatom is another, from a wider search. Its own record lists doubts.", "PBEsol": 0.56, "r²SCAN+rVV10": 0.59, "RPBE": 0.47}, {"member": "Bi", "note": "Its own record lists doubts.", "PBEsol": 0.9, "r²SCAN+rVV10": 0.96, "RPBE": 1.19}, {"member": "Cu", "note": "Its own record lists doubts.", "r²SCAN+rVV10": 0.09, "RPBE": 0.4}, {"member": "In", "note": "Its own record lists doubts.", "PBEsol": -0.12, "r²SCAN+rVV10": -0.15, "RPBE": -0.13}, {"member": "Mg", "note": "Its own record lists doubts.", "PBEsol": -0.04, "r²SCAN+rVV10": -0.05, "RPBE": -0.05}, {"member": "Mn", "note": "A reacted structure lies 1.2 eV lower in PBEsol. Its own record lists doubts.", "PBEsol": -0.04, "r²SCAN+rVV10": -0.3}, {"member": "Mo", "note": "A reacted structure lies 2.9 eV lower in PBEsol. Its own record lists doubts.", "PBEsol": 0.23, "r²SCAN+rVV10": 0.09, "RPBE": 0.51}, {"member": "Nb", "note": "A reacted structure lies 3.9 eV lower in PBEsol. Its own record lists doubts.", "PBEsol": -0.21, "r²SCAN+rVV10": -0.29, "RPBE": -0.25}, {"member": "Pd", "note": "Its flat form's atoms differ in height by 1.1 Å, so that form isn't a level layer. A reacted structure lies 0.8 eV lower in PBEsol. Its own record lists doubts.", "PBEsol": 0.41, "r²SCAN+rVV10": 0.3, "RPBE": 0.44}, {"member": "Pt", "note": "A reacted structure lies 1.5 eV lower in PBEsol. Its own record lists doubts.", "PBEsol": 0.97, "r²SCAN+rVV10": 0.91}, {"member": "Re", "note": "Its flat form's atoms differ in height by 0.9 Å, so that form isn't a level layer. A reacted structure lies 3.6 eV lower in PBEsol. Its own record lists doubts.", "PBEsol": 0.6, "r²SCAN+rVV10": 0.63, "RPBE": 0.99}, {"member": "Ru", "note": "Its flat form's atoms differ in height by 1.0 Å, so that form isn't a level layer. A reacted structure lies 2.5 eV lower in PBEsol. Its own record lists doubts.", "r²SCAN+rVV10": 0.2}, {"member": "Sb", "note": "Its own record lists doubts.", "PBEsol": 0.74, "r²SCAN+rVV10": 0.79, "RPBE": 1.28}, {"member": "Sn", "note": "Its own record lists doubts.", "PBEsol": -0.43, "r²SCAN+rVV10": -0.51, "RPBE": -0.42}, {"member": "Ta", "note": "The surface reacts, and a lower structure may well have been missed.", "PBEsol": 0.36, "r²SCAN+rVV10": 0.23}, {"member": "Ti", "note": "The surface reacts, and a lower structure may well have been missed.", "PBEsol": 0.15, "r²SCAN+rVV10": 0.04, "RPBE": -0.02}, {"member": "W", "note": "A reacted structure lies 4.9 eV lower in PBEsol. Its own record lists doubts.", "PBEsol": 0.33, "r²SCAN+rVV10": 0.2, "RPBE": 0.25}, {"member": "Zn", "note": "Its own record lists doubts.", "PBEsol": 0.08}]}, {"quantity": "energy per atom over the bulk metal, in eV", "methods_and_checks": ["Slab DFT in our DFT code, on the lowest flat and heaped clusters that a search with learned potentials and DFT found. Each semilocal method relaxed those, and any hybrid's or VASP's values are single points. A positive binding is a gain. One that breaks or much stretches a bond of the slab counts as reacted, and is used only where no other was found, or where most clusters react. A cluster is heaped if an atom sits on top of others, or stands over 1.2 Å above one and clearly further from the slab, so an upright one counts. Any other is called flat, and can be tilted, puckered or even three-dimensional. Either may be a saddle. This method missed our own marks against measurements. In r²SCAN+rVV10, dimers' binding on metals had a median error of 47% (0.09 eV; always guessing the measured median gives 34%), too strong in 6 of 14, with the right sign in 10 of 11 changes over 0.1 eV. Lone atoms' binding, nearly all on metals, had a median error of 26% (0.53 eV; always guessing the measured median gives 15%), too strong in 21 of 26, with the right sign in 48 of 62 changes over 0.1 eV. Whether the flat cluster of six is the lower gave the observed wetting in 50 of 59 pairs, and wrongly said 'wets' in 9 and 'does not wet' in 0, while guessing that metals alone are wetted gets 50. No nitride, silica or passivated face was among these. The search can miss a form's lowest cluster, and the slab, its mesh or a sheet's cell can be too small. A search of twice the effort from another seed, on 25 random pairs whose surface mostly stays intact, ended over 0.1 eV lower for 8 of 129 structures and as much higher for 1 (by at most 1.2 eV, or 11% of that one's binding against free atoms). It found 6 forms that the first hadn't, and missed 3. With a denser mesh (and a metal one layer thicker) or a wider sheet, the binding per atom of 12 clusters of four against free atoms moved by at most 0.09 eV (2%). Heaped less flat moved by at most 0.11 eV (10% of its mean size), but for one case whose new search missed the lowest heap, by 2.0 eV."], "members": [{"member": "Ag", "note": "In r²SCAN+rVV10 its lone adatom is another, from a wider search. Its own record lists doubts.", "PBEsol": 1.77, "r²SCAN+rVV10": 1.8, "RPBE": 1.19}, {"member": "Al", "note": "Its own record lists doubts.", "PBEsol": 0.33, "r²SCAN+rVV10": 0.09, "RPBE": 0.53}, {"member": "Au", "note": "In r²SCAN+rVV10 its lone adatom is another, from a wider search. Its own record lists doubts.", "PBEsol": 1.81, "r²SCAN+rVV10": 1.87, "RPBE": 1.22}, {"member": "Cu", "note": "Its own record lists doubts.", "PBEsol": 1.99, "r²SCAN+rVV10": 2.06, "RPBE": 1.81}, {"member": "Mg", "note": "Its own record lists doubts.", "r²SCAN+rVV10": -0.14, "RPBE": 0.34}, {"member": "Mo", "note": "A reacted structure lies 2.9 eV lower in PBEsol. Its own record lists doubts.", "PBEsol": 3.19, "r²SCAN+rVV10": 3.13, "RPBE": 3.01}, {"member": "Nb", "note": "A reacted structure lies 3.9 eV lower in PBEsol. Its own record lists doubts.", "PBEsol": 2.02, "r²SCAN+rVV10": 1.92, "RPBE": 2.22}, {"member": "Pd", "note": "Its flat form's atoms differ in height by 1.1 Å, so that form isn't a level layer. A reacted structure lies 0.8 eV lower in PBEsol. Its own record lists doubts.", "PBEsol": 2.72, "r²SCAN+rVV10": 2.77, "RPBE": 2.31}, {"member": "Pt", "note": "A reacted structure lies 1.5 eV lower in PBEsol. Its own record lists doubts.", "PBEsol": 3.17, "r²SCAN+rVV10": 3.21}, {"member": "Re", "note": "Its flat form's atoms differ in height by 0.9 Å, so that form isn't a level layer. A reacted structure lies 3.6 eV lower in PBEsol. Its own record lists doubts.", "PBEsol": 4.12, "r²SCAN+rVV10": 4.07, "RPBE": 3.77}, {"member": "Ru", "note": "Its flat form's atoms differ in height by 1.0 Å, so that form isn't a level layer. A reacted structure lies 2.5 eV lower in PBEsol. Its own record lists doubts.", "PBEsol": 3.93, "r²SCAN+rVV10": 3.95, "RPBE": 3.58}, {"member": "Ta", "note": "The surface reacts, and a lower structure may well have been missed.", "PBEsol": -0.38, "r²SCAN+rVV10": -0.67, "RPBE": -0.44}, {"member": "Ti", "note": "The surface reacts, and a lower structure may well have been missed.", "PBEsol": -1.47, "r²SCAN+rVV10": -1.73, "RPBE": -1.33}, {"member": "W", "note": "A reacted structure lies 4.9 eV lower in PBEsol. Its own record lists doubts.", "PBEsol": 3.73, "r²SCAN+rVV10": 3.79, "RPBE": 3.83}, {"member": "Zn", "note": "Its own record lists doubts.", "PBEsol": 1.38, "r²SCAN+rVV10": 1.41}]}]}